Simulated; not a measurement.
{"material": "R-3m KLaTe₂(10-11) on F-43m InAs(110)", "family": "junctions of semiconductors and insulators", "design": {"substrate": "InAs", "film": "KLaTe2", "fit": 1}, "method": "One abrupt interface between two stoichiometric slabs in vacuum, at 0 K, with the film strained to the substrate. Indices are on the axes of each space group's standard setting. Each crystal was relaxed beforehand in r²SCAN+rVV10 in VASP. The learned potential PET-MAD ranked its faces and endings, and with D3 chose the arrangement, and but for magnetic metals and some other magnets set the film's thinning and inner displacements and each slab's far face, which DFT holds as they are. r²SCAN+rVV10 in our DFT code (PAW, 480 eV, dipole correction) relaxed up to 6 Å on each side of the interface, and the same atoms of each slab alone, for up to three pairs of endings. The values are those of the pair with the highest work of separation less the cost of its two cuts, which is the potential's less what the bare slabs gain in DFT. Band edges are those of the unstrained bulk crystals in HSE06, plus any spin–orbit shift from r²SCAN in VASP, lined up by the atoms' potentials in each slab's middle, and followed to the interface along any field there.", "check_against_measurements": {"summary": "The valence offsets were compared with published measurements on 103 pairs, whatever face was measured, and the conduction offsets on 40, many of them derived from measured gaps. They were 0.91 and 0.93 eV off (root mean square). Half of the valence offsets were within 0.38 eV, but 19 missed by over 1 eV, and the worst by 3.9 eV. Sorted afterwards, those with a face that is said to be made neutral by a partly filled plane, or with a warning of a field, did no better than predicting no change, and those with a gap of over 6 eV were about 1.2 eV off. The work and the dipole are unchecked. About a fifth of the library was added after this comparison: most of its magnets, ordered alloys and semimetals, every crystal of over 24 atoms, and those with Pr, Nd or a noble gas.", "properties": {"valence offset": {"bar": "missed, with a mean error in a change of 0.92 eV, against a bar of 0.35 and 1.76 for predicting no change", "least_change_taken_as_resolved": "0.95 eV"}, "conduction offset": {"bar": "missed, with a mean error in a change of 0.70 eV, against a bar of 0.35 and 1.42 for predicting no change", "least_change_taken_as_resolved": "0.95 eV"}}}, "known_limit": "Our DFT code often warns that a k-mesh, which is shifted off Γ, lacks the crystal's symmetry. For 107 bulk crystals with that warning, the HSE06 gaps were within 0.1 eV of VASP's. Its effect on the slabs is untested.", "warnings": ["Nothing tests how far the two crystals would react in time, or whether this interface could be grown. Other faces, endings or oxygen contents can give very different values."], "caution": "Some of these results are doubtful; see the notes after them.", "substrate": {"formula": "InAs", "space_group": "F-43m", "lattice_lengths_A": [6.088, 6.088, 6.088], "face": "(110)", "cells_in_the_ending": 1, "outer_planes_before_relaxing": "InAs, InAs at 2.2 Å", "on_the_relaxed_bare_face": "each element's outermost atom lies at a depth of 0.0 Å for As and 0.7 Å for In", "hse06_gap_eV": 0.29, "r2scan_rvv10_gap_without_spin_orbit_coupling_eV": 0.12, "spin_orbit_coupling_included": true, "bare_ionisation_energy_eV": 5.13, "bare_electron_affinity_eV": 4.84}, "film": {"formula": "KLaTe2", "space_group": "R-3m", "lattice_lengths_A": [4.692, 4.692, 24.261], "face": "(10-11)", "cells_in_the_ending": 2, "outer_planes_before_relaxing": "K, Te₂ at 1.0 Å, La₂ at 2.0 Å", "on_the_relaxed_bare_face": "each element's outermost atom lies at a depth of 0.0 Å for K, 0.8 Å for Te and 2.0 Å for La", "note": "The lattice lengths are the unstrained crystal's, and the bare levels the strained film's.", "hse06_gap_eV": 1.96, "r2scan_rvv10_gap_without_spin_orbit_coupling_eV": 1.93, "spin_orbit_coupling_included": true, "bare_ionisation_energy_eV": 4.62, "bare_electron_affinity_eV": 2.66}, "fit": "4 cells of KLaTe₂(10-11) on 6 of InAs(110), with [01-1-1] along [1-10], in 157.2 Å² and 212 atoms; the film is strained by +3.6% and −1.4% in the plane and −0.4% along its normal", "values": {"valence_offset_eV": -0.45, "conduction_offset_eV": 1.22, "work_of_separation_J_per_m2": 0.38, "shortest_distance_across_A": 2.89, "interface_dipole_eV": -0.96, "alignment": "straddling (type I), with the lower conduction edge in InAs and the higher valence edge in InAs"}, "standard_errors": {}, "definitions": {"valence_offset_eV": "The film's valence edge less the substrate's.", "conduction_offset_eV": "The film's conduction edge less the substrate's.", "work_of_separation_J_per_m2": "The energy to part the interface into two relaxed slabs, with the film still strained.", "shortest_distance_across_A": "The shortest distance between an atom of the substrate and one of the film.", "interface_dipole_eV": "How far joining raises the film's levels against the substrate's, from where a common vacuum level puts them."}, "search": ["the learned potential PET-MAD, with D3's dispersion, relaxed 32 placings, and has a work of separation of 0.44 J/m² for this one", "InAs ends, before relaxing and in one cell of its face, in InAs, InAs at 2.2 Å", "KLaTe₂(10-11) is made neutral by a partly filled outer plane, and ends, before relaxing and in 2 cells of its face, in K, Te₂ at 1.0 Å, La₂ at 2.0 Å"], "other_endings": [], "bonding": "shortest distance across 2.89 Å (Te–In, the film's atom first); contacts within 1.17 times their covalent radii and 0.7 Å of both atoms' shortest: Te–In 1.9 per nm² at 2.89–2.94 Å, K–As 2.5 per nm² at 3.18–3.76 Å, La–As 1.9 per nm² at 3.19–3.48 Å, K–In 1.3 per nm² at 3.52–3.85 Å", "structure": {"cell_A": [[-8.609, 0.0, 0.0], [-4.305, -18.263, 0.0], [0.0, 0.0, 56.0]], "symbols": "In As In As In As In As In As In As In As In As In As In As In As In As In As In As In As In As In As In As In As In As In As In As In As In As In As In As In As In As In As In As In As In As In As In As In As In As In As In As In As In As In As In As In As In As In As In As In As In As In As In As In As In As In As In As In As In As In As In As In As In As In As In As In As In As In As In As K Te Te La La Te Te K K Te Te La La Te Te K K Te Te La La Te Te K K Te Te La La Te Te K K Te Te La La Te Te K K Te Te La La Te Te K K Te Te La La Te Te K K Te Te La La Te Te K K Te Te La La Te Te K K Te Te La La Te Te K", "substrate_atoms": 132, "positions_from_the_learned_potential_A": [[-8.61, -11.74, 7.33], [-6.45, -10.45, 6.6], [-6.45, -9.14, 8.91], [-8.6, -7.62, 9.03], [-8.61, -12.15, 11.18], [-6.45, -10.62, 11.12], [-6.46, -9.13, 13.3], [-8.61, -7.61, 13.3], [-4.3, -6.09, 15.45], [-6.46, -10.65, 15.45], [-6.46, -9.13, 17.61], [-4.3, -7.61, 17.61], [-8.61, -12.18, 19.76], [-6.46, -10.65, 19.76], [-6.46, -9.13, 21.91], [-8.61, -7.61, 21.91], [-8.61, -12.14, 24.01], [-6.47, -10.6, 24.13], [-6.51, -9.05, 26.27], [-8.63, -7.54, 26.48], [-8.89, -12.05, 27.95], [-6.51, -10.89, 28.27], [-8.61, -5.65, 7.33], [-6.45, -4.37, 6.6], [-6.45, -3.05, 8.91], [-8.6, -1.53, 9.03], [-8.61, -6.07, 11.18], [-6.45, -4.53, 11.12], [-6.46, -3.04, 13.3], [-8.61, -1.52, 13.3], [-4.3, -0.0, 15.45], [-6.46, -4.57, 15.45], [-6.46, -3.04, 17.61], [-4.3, -1.52, 17.61], [-8.61, -6.09, 19.76], [-6.46, -4.57, 19.76], [-6.46, -3.04, 21.91], [-8.61, -1.52, 21.91], [-8.64, -6.15, 24.11], [-6.48, -4.61, 24.07], [-6.42, -2.9, 26.07], [-8.59, -1.46, 26.19], [-8.28, -5.51, 28.26], [-6.13, -3.99, 28.44], [-4.3, -11.74, 7.33], [-10.76, -10.45, 6.6], [-10.75, -9.14, 8.91], [-4.3, -7.62, 9.03], [-4.3, -12.15, 11.18], [-10.76, -10.62, 11.12], [-2.15, -9.13, 13.3], [-4.3, -7.61, 13.3], [-8.61, -6.09, 15.45], [-10.76, -10.65, 15.45], [-2.15, -9.13, 17.61], [-8.61, -7.61, 17.61], [-4.3, -12.18, 19.76], [-10.76, -10.65, 19.76], [-2.15, -9.13, 21.91], [-4.3, -7.61, 21.91], [-4.32, -12.12, 24.0], [-10.76, -10.6, 24.16], [-2.19, -9.18, 26.4], [-4.31, -7.61, 26.29], [-4.38, -12.54, 28.18], [-11.03, -10.81, 28.68], [-4.3, -5.65, 7.33], [-2.15, -4.37, 6.6], [-2.14, -3.05, 8.91], [-4.3, -1.53, 9.03], [-4.3, -6.07, 11.18], [-2.15, -4.53, 11.12], [-2.15, -3.04, 13.3], [-4.3, -1.52, 13.3], [-0.0, -0.0, 15.45], [-2.15, -4.57, 15.45], [-2.15, -3.04, 17.61], [-8.61, -1.52, 17.61], [-4.3, -6.09, 19.76], [-2.15, -4.57, 19.76], [-2.15, -3.04, 21.91], [-4.3, -1.52, 21.91], [-4.31, -6.09, 24.03], [-2.15, -4.59, 24.07], [-2.04, -3.07, 26.21], [-4.21, -1.54, 26.01], [-4.12, -5.52, 27.82], [-1.97, -4.32, 28.56], [-8.61, -17.83, 7.33], [-6.45, -16.54, 6.6], [-6.45, -15.23, 8.91], [-8.6, -13.71, 9.03], [-8.61, -18.24, 11.18], [-6.45, -16.71, 11.12], [-6.46, -15.22, 13.3], [-8.61, -13.7, 13.3], [-4.3, -12.18, 15.45], [-6.46, -16.74, 15.45], [-6.46, -15.22, 17.61], [-4.3, -13.7, 17.61], [-4.3, 0.0, 19.76], [-6.46, -16.74, 19.76], [-6.46, -15.22, 21.91], [-8.61, -13.7, 21.91], [-8.57, -18.2, 23.94], [-6.44, -16.71, 24.05], [-6.51, -15.37, 26.31], [-8.64, -13.79, 26.1], [-8.73, -17.83, 27.65], [-6.65, -16.64, 28.61], [-4.3, -17.83, 7.33], [-10.76, -16.54, 6.6], [-10.75, -15.23, 8.91], [-4.3, -13.71, 9.03], [-4.3, -18.24, 11.18], [-10.76, -16.71, 11.12], [-10.76, -15.22, 13.3], [-4.3, -13.7, 13.3], [-8.61, -12.18, 15.45], [-10.76, -16.74, 15.45], [-10.76, -15.22, 17.61], [-8.61, -13.7, 17.61], [0.0, 0.0, 19.76], [-10.76, -16.74, 19.76], [-10.76, -15.22, 21.91], [-4.3, -13.7, 21.91], [-4.32, -18.25, 24.02], [-10.75, -16.76, 24.04], [-10.83, -15.25, 26.17], [-4.4, -13.84, 25.99], [-4.42, -18.0, 28.18], [-10.82, -16.55, 28.46], [-5.63, -10.22, 49.4], [-7.34, -13.05, 48.63], [-8.47, -8.56, 48.67], [-2.0, -6.59, 47.49], [-9.57, -11.22, 47.41], [-3.57, -9.43, 46.63], [-4.58, -4.87, 46.58], [-5.46, -12.51, 45.65], [-6.56, -7.86, 45.68], [-9.51, -6.36, 44.55], [-8.42, -10.9, 44.53], [-2.37, -9.12, 43.61], [-3.44, -4.55, 43.61], [-3.77, -11.89, 42.58], [-4.84, -7.32, 42.58], [-7.81, -5.78, 41.61], [-6.74, -10.35, 41.61], [-9.7, -8.81, 40.64], [-2.16, -4.24, 40.64], [-11.1, -11.59, 39.61], [-3.57, -7.02, 39.61], [-6.04, -5.23, 38.58], [-4.96, -9.79, 38.58], [-7.93, -8.25, 37.62], [-6.86, -12.82, 37.62], [-9.82, -11.28, 36.65], [-2.29, -6.71, 36.65], [-4.77, -4.92, 35.62], [-3.69, -9.49, 35.62], [-6.22, -7.71, 34.66], [-5.01, -12.21, 34.48], [-8.06, -10.78, 33.68], [-9.3, -6.01, 33.86], [-3.64, -4.51, 32.54], [-2.33, -8.93, 32.74], [-4.95, -7.3, 31.87], [-3.45, -11.76, 31.69], [-6.15, -10.07, 30.73], [-7.66, -5.94, 31.08], [-9.12, -8.61, 29.86], [-7.79, -1.09, 49.4], [-9.49, -3.91, 48.63], [-6.32, -17.69, 48.67], [-8.45, -15.73, 47.49], [-3.11, -2.09, 47.41], [-5.72, -0.3, 46.63], [-11.04, -14.0, 46.58], [-7.61, -3.37, 45.65], [-4.41, -16.99, 45.68], [-7.36, -15.49, 44.55], [-1.97, -1.77, 44.53], [-8.83, -18.25, 43.61], [-9.9, -13.68, 43.61], [-5.92, -2.76, 42.58], [-11.3, -16.46, 42.58], [-5.66, -14.91, 41.61], [-8.89, -1.22, 41.61], [-7.55, -17.94, 40.64], [-8.62, -13.37, 40.64], [-4.64, -2.45, 39.61], [-10.02, -16.15, 39.61], [-3.89, -14.36, 38.58], [-7.12, -0.66, 38.58], [-5.78, -17.38, 37.62], [-9.01, -3.69, 37.62], [-3.36, -2.14, 36.65], [-8.74, -15.84, 36.65], [-11.22, -14.06, 35.62], [-5.84, -0.36, 35.62], [-3.98, -16.77, 34.5], [-7.32, -3.15, 34.66], [-1.66, -1.48, 33.74], [-6.89, -15.38, 33.19], [-9.8, -13.72, 32.68], [-4.69, -0.22, 32.54], [-11.23, -16.42, 31.54], [-6.35, -3.01, 31.65], [-8.53, -0.92, 30.82], [-4.8, -14.25, 30.42], [-3.0, -1.7, 29.95]], "relaxed_positions_A": [[-8.61, -11.74, 7.33], [-6.45, -10.45, 6.6], [-6.45, -9.14, 8.91], [-8.6, -7.62, 9.03], [-8.61, -12.15, 11.18], [-6.45, -10.62, 11.12], [-6.46, -9.13, 13.3], [-8.61, -7.61, 13.3], [-4.3, -6.09, 15.45], [-6.46, -10.65, 15.45], [-6.46, -9.13, 17.61], [-4.3, -7.61, 17.61], [-8.61, -12.18, 19.76], [-6.46, -10.65, 19.76], [-6.46, -9.13, 21.91], [-8.61, -7.61, 21.91], [-8.64, -12.15, 24.02], [-6.47, -10.63, 24.04], [-6.6, -9.21, 26.26], [-8.63, -7.52, 26.45], [-8.82, -11.93, 27.79], [-6.67, -10.66, 28.42], [-8.61, -5.65, 7.33], [-6.45, -4.37, 6.6], [-6.45, -3.05, 8.91], [-8.6, -1.53, 9.03], [-8.61, -6.07, 11.18], [-6.45, -4.53, 11.12], [-6.46, -3.04, 13.3], [-8.61, -1.52, 13.3], [-4.3, 0.0, 15.45], [-6.46, -4.57, 15.45], [-6.46, -3.04, 17.61], [-4.3, -1.52, 17.61], [-8.61, -6.09, 19.76], [-6.46, -4.57, 19.76], [-6.46, -3.04, 21.91], [-8.61, -1.52, 21.91], [-8.64, -6.14, 24.13], [-6.49, -4.58, 24.07], [-6.39, -2.91, 26.12], [-8.58, -1.47, 26.23], [-8.28, -5.56, 28.32], [-6.14, -4.03, 28.47], [-4.3, -11.74, 7.33], [-10.76, -10.45, 6.6], [-10.75, -9.14, 8.91], [-4.3, -7.62, 9.03], [-4.3, -12.15, 11.18], [-10.76, -10.62, 11.12], [-2.15, -9.13, 13.3], [-4.3, -7.61, 13.3], [-8.61, -6.09, 15.45], [-10.76, -10.65, 15.45], [-2.15, -9.13, 17.61], [-8.61, -7.61, 17.61], [-4.3, -12.18, 19.76], [-10.76, -10.65, 19.76], [-2.15, -9.13, 21.91], [-4.3, -7.61, 21.91], [-4.3, -12.13, 24.04], [-10.76, -10.57, 24.17], [-2.21, -9.14, 26.47], [-4.39, -7.66, 26.25], [-4.57, -12.26, 28.27], [-11.0, -10.75, 28.66], [-4.3, -5.65, 7.33], [-2.15, -4.37, 6.6], [-2.14, -3.05, 8.91], [-4.3, -1.53, 9.03], [-4.3, -6.07, 11.18], [-2.15, -4.53, 11.12], [-2.15, -3.04, 13.3], [-4.3, -1.52, 13.3], [0.0, 0.0, 15.45], [-2.15, -4.57, 15.45], [-2.15, -3.04, 17.61], [-8.61, -1.52, 17.61], [-4.3, -6.09, 19.76], [-2.15, -4.57, 19.76], [-2.15, -3.04, 21.91], [-4.3, -1.52, 21.91], [-4.32, -6.1, 24.06], [-2.16, -4.57, 24.07], [-2.04, -3.09, 26.25], [-4.19, -1.51, 26.07], [-4.17, -5.6, 27.82], [-2.02, -4.38, 28.57], [-8.61, -17.83, 7.33], [-6.45, -16.54, 6.6], [-6.45, -15.23, 8.91], [-8.6, -13.71, 9.03], [-8.61, -18.24, 11.18], [-6.45, -16.71, 11.12], [-6.46, -15.22, 13.3], [-8.61, -13.7, 13.3], [-4.3, -12.18, 15.45], [-6.46, -16.74, 15.45], [-6.46, -15.22, 17.61], [-4.3, -13.7, 17.61], [-4.3, 0.0, 19.76], [-6.46, -16.74, 19.76], [-6.46, -15.22, 21.91], [-8.61, -13.7, 21.91], [-8.58, -18.19, 23.97], [-6.44, -16.71, 24.05], [-6.51, -15.31, 26.3], [-8.69, -13.83, 26.06], [-8.68, -17.79, 27.71], [-6.59, -16.58, 28.62], [-4.3, -17.83, 7.33], [-10.76, -16.54, 6.6], [-10.75, -15.23, 8.91], [-4.3, -13.71, 9.03], [-4.3, -18.24, 11.18], [-10.76, -16.71, 11.12], [-10.76, -15.22, 13.3], [-4.3, -13.7, 13.3], [-8.61, -12.18, 15.45], [-10.76, -16.74, 15.45], [-10.76, -15.22, 17.61], [-8.61, -13.7, 17.61], [0.0, 0.0, 19.76], [-10.76, -16.74, 19.76], [-10.76, -15.22, 21.91], [-4.3, -13.7, 21.91], [-4.32, -18.26, 24.04], [-10.79, -16.75, 24.06], [-10.9, -15.22, 26.22], [-4.42, -13.73, 26.12], [-4.38, -18.0, 28.23], [-10.8, -16.53, 28.5], [-5.55, -10.14, 49.57], [-7.26, -12.97, 48.8], [-8.39, -8.48, 48.84], [-1.92, -6.51, 47.66], [-9.49, -11.14, 47.57], [-3.49, -9.35, 46.79], [-4.5, -4.79, 46.75], [-5.38, -12.43, 45.81], [-6.48, -7.78, 45.85], [-9.43, -6.28, 44.72], [-8.34, -10.82, 44.69], [-2.29, -9.04, 43.77], [-3.36, -4.47, 43.77], [-3.69, -11.81, 42.74], [-4.76, -7.24, 42.74], [-7.73, -5.7, 41.77], [-6.66, -10.27, 41.77], [-9.62, -8.73, 40.81], [-2.08, -4.16, 40.81], [-11.02, -11.51, 39.78], [-3.49, -6.94, 39.78], [-5.96, -5.15, 38.75], [-4.88, -9.71, 38.75], [-7.85, -8.17, 37.78], [-6.78, -12.74, 37.78], [-9.74, -11.2, 36.81], [-2.21, -6.63, 36.81], [-4.69, -4.84, 35.78], [-3.61, -9.41, 35.78], [-6.12, -7.55, 34.92], [-4.91, -12.18, 34.75], [-7.95, -10.72, 33.96], [-9.2, -5.91, 34.0], [-3.57, -4.35, 32.73], [-2.13, -8.84, 32.96], [-4.82, -7.27, 32.09], [-3.39, -11.61, 31.88], [-5.92, -9.99, 31.44], [-7.6, -5.91, 31.15], [-8.81, -8.82, 30.07], [-7.71, -1.01, 49.57], [-9.41, -3.83, 48.8], [-6.24, -17.61, 48.84], [-8.37, -15.65, 47.66], [-3.03, -2.01, 47.57], [-5.64, -0.22, 46.79], [-10.96, -13.92, 46.75], [-7.53, -3.29, 45.81], [-4.33, -16.91, 45.85], [-7.28, -15.41, 44.72], [-1.89, -1.69, 44.69], [-8.75, -18.17, 43.77], [-9.82, -13.6, 43.77], [-5.84, -2.68, 42.74], [-11.22, -16.38, 42.74], [-5.58, -14.83, 41.77], [-8.81, -1.14, 41.77], [-7.47, -17.86, 40.81], [-8.54, -13.29, 40.81], [-4.56, -2.37, 39.78], [-9.94, -16.07, 39.78], [-3.81, -14.28, 38.75], [-7.04, -0.58, 38.75], [-5.7, -17.3, 37.78], [-8.93, -3.61, 37.78], [-3.28, -2.06, 36.81], [-8.66, -15.76, 36.81], [-11.14, -13.98, 35.78], [-5.76, -0.28, 35.78], [-3.89, -16.72, 34.63], [-7.25, -3.05, 34.79], [-1.61, -1.39, 33.86], [-6.77, -15.22, 33.34], [-9.73, -13.66, 32.86], [-4.67, -0.14, 32.64], [-11.19, -16.27, 31.65], [-6.31, -2.96, 31.78], [-8.47, -0.83, 30.9], [-4.71, -14.12, 30.48], [-2.95, -1.73, 30.06]], "largest_force_eV_per_A": 0.038}, "notes_on_the_results": {"warnings": ["r²SCAN all but closes InAs's gap, so its edges are less sure.", "KLaTe₂'s bare levels, and so the dipole, are those of its partly filled plane, and may be far from a real surface's. So may the line-up, where the crystals hardly bond.", "The joined cell has rearranged, moving an atom of K in KLaTe₂ by 2.3 Å, and another search could end elsewhere."]}, "run_times": ["structure search with the learned potential PET-MAD and D3 (212 atoms): 365 s on 16 vCPUs (AMD EPYC).", "r²SCAN+rVV10 potentials and edges of a bulk crystal in our DFT code, 2 runs (2 to 4 atoms): 4 to 5 s each on 16 vCPUs (AMD EPYC).", "HSE06 band edges of a bulk crystal in our DFT code, 2 runs (2 to 4 atoms): 6 to 9 s each on 16 vCPUs (AMD EPYC).", "r²SCAN+rVV10 relaxation of a slab in our DFT code, 3 runs (80 to 212 atoms): 158 to 3,352 s each on 16 vCPUs (Intel Xeon).", "r²SCAN+rVV10 single point of a slab in our DFT code (212 atoms): 494 s on 60 vCPUs (Intel Xeon).", "r²SCAN+rVV10 single point of a slab in our DFT code, 2 runs (80 to 132 atoms): 189 to 356 s each on 16 vCPUs (Intel Xeon)."]}